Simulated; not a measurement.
{"property": "how strain changes a point defect's energies", "host": "wurtzite GaN", "formula": "GaN", "defect": "Ge on a site of Ga paired with an interstitial H", "symbol": "Ge_Ga–H_i", "method": "Plane-wave PAW DFT, in a supercell of 156 sites with one k-point away from Γ, Gaussian smearing of 0.01 eV and no symmetry, at 0 K and without vibrations, dispersion or spin–orbit coupling. Each charge starts from its own lowest site, structure and spin, which a search of many sites, rebonded shapes and random moves had found in r²SCAN and HSE06, without strain and with an older build. HSE06 relaxed the atoms to 0.005 eV/Å without strain, and to 0.01 at each strain of the series. DD-r²SCAN and r²SCAN each moved the atoms again, without strain. Each method has its own lattice and elastic constants, and its cutoff's middle is 510 eV in HSE06, 570 eV in DD-r²SCAN and 570 eV in r²SCAN. DD-r²SCAN is a dielectric-dependent global hybrid on r²SCAN, whose 18.4% of exact exchange is the inverse of r²SCAN's optical permittivity. G₀W₀ gives only the slope of the host's gap, on r²SCAN's orbitals and lattice and among 6×6×2 k-points, and warned that its gap or screening isn't converged. Each relaxed cell was searched for lower electronic states. A strained one starts from the unstrained structure and magnetic order, so another form may come lower under strain. Dipoles come from the stress less the perfect supercell's, averaged over the defect's own symmetry. Charged formation energies have Kumagai and Oba's correction, with r²SCAN's static permittivity and its slope in the strain. Their dipoles take the band edge's own slope, in place of the program's estimated offset.", "known_error": "Against measurements, and as a share of their mean size, HSE06 missed the volumes of 12 dopants in Si, Ge, GaAs and diamond by 20% on average, the pressure shifts of 16 levels in Si, Ge, GaAs and InP by 19%, and the traceless dipoles of 6 defects in Si and diamond by 26%, with every clear sign right. Most of those levels' shifts are largely the band's own. No other host was checked, and so no oxide or nitride.", "definitions": "Strain and stress are positive in tension. The conventional cell's a lies along x and its b in the plane of x and y, and tensors are listed as xx, yy, zz, yz, xz and xy. The elastic dipole is minus the formation energy's slope in the strain, with the atoms' chemical potentials fixed. The relaxation volume is that energy's slope in the pressure, where 1 Å³ is 6.24 meV/GPa. It's the crystal's change of volume at a fixed number of sites. An atom's listed neighbours are only its nearest, and may leave out bonds that are over about a tenth longer. A charged defect's values depend on where its electrons go, and have the Fermi level tied to the valence band's top unless they name the conduction band. Where a strain splits either edge, dipoles and slopes take its mean, while the series takes the highest valence state and the lowest conduction one. Under biaxial strain the crystal is a film on the named plane with a free face, and under uniaxial stress a bar along the named direction with free sides, both by linear elasticity. Slopes are for the printed orientation under each equivalent plane or direction. The series takes at each sign the one that lowers the energy most, as if the defect could turn. Each charge is oriented and turned by itself, so the difference of two charges' printed slopes needn't be a level's. The values hold only for the printed form and its copies under the host's symmetry. Any form on an unlike site or along an unlike bond (basal instead of along c, or the reverse) wasn't strained, though it can lie close in energy and have slopes of the other sign.", "notes": ["At the charge +2: In the search this pair lay above its separated parts at every Fermi level, so it isn't bound, and would last only while they can't move."], "host_crystal": {"space_group": "P6_3mc", "a_b_c_Å": {"HSE06": [3.185, 3.185, 5.178], "DD-r²SCAN": [3.171, 3.171, 5.157], "r²SCAN": [3.184, 3.184, 5.184]}, "volume_per_atom_Å3": {"HSE06": 11.37, "DD-r²SCAN": 11.23, "r²SCAN": 11.38}, "bulk_modulus_GPa": {"HSE06": 199, "DD-r²SCAN": 209, "r²SCAN": 196}, "elastic_constants_in_HSE06_GPa": {"C11": 368, "C12": 134, "C13": 96, "C33": 402, "C44": 101, "C66": 117}, "band_gap_eV": {"HSE06": 3.22, "DD-r²SCAN": 3.81, "r²SCAN": 2.37}, "gap_under_pressure_meV_per_GPa": {"HSE06": 38.6, "DD-r²SCAN": 37.6, "r²SCAN": 35.7, "G₀W₀": 46.2}, "dipole_to_add_per_unit_charge_for_the_conduction_band_in_HSE06_eV": [5.9, 5.9, 11.2, 0.0, 0.0, 0.0]}, "states": [{"charge": 2, "net_spin_μB": 0, "structure_in_HSE06": {"point_group_within_0.1_Å": "m", "in_words": "One Ge has 4 N at 1.86 to 1.89 Å, and lies on a site of Ga, which in the perfect crystal has 4 neighbours at a mean 1.95 Å. One H lies between the sites, with 1 N at 1.01 Å. The host's other largest moves are Ga by 0.77 Å.", "nearest_atoms_Å": ["H 0.00 -0.90 -0.73", "Ge 0.00 0.90 0.73", "N 0.00 -0.93 0.28", "N 1.53 1.71 0.04", "N -1.53 1.72 0.04", "N 0.00 0.85 2.59", "Ga 0.00 -1.03 -2.71"]}, "Bader_charges_and_volumes_in_HSE06": "Ge +2.13 e and 8.6 Å³; H +0.29 e and 2.8 Å³; the perfect host's Ga +1.69 e and 9.1 Å³; the perfect host's N -1.69 e and 13.7 Å³", "elastic_dipole_eV": {"HSE06": [8.8, 9.0, 7.3, 0.9, 0.0, 0.0], "DD-r²SCAN": [9.1, 9.3, 7.2, 0.9, 0.0, 0.0], "r²SCAN": [9.6, 9.8, 7.6, 0.8, 0.0, 0.0]}, "relaxation_volume_Å3": {"HSE06": 6.7, "DD-r²SCAN": 6.6, "r²SCAN": 7.3}, "relaxation_volume_with_the_Fermi_level_at_the_conduction_band_Å3": {"HSE06": 19.1, "DD-r²SCAN": 18.6, "r²SCAN": 18.8}, "slopes_of_the_formation_energy": {"meV_per_%_of_biaxial_strain": {"(0 0 1)": {"HSE06": -143, "DD-r²SCAN": -150, "r²SCAN": -158}}, "meV_per_%_of_strain_under_uniaxial_stress": {"[1 0 0]": {"HSE06": -47, "DD-r²SCAN": -49, "r²SCAN": -52}, "[1 1 0], [0 1 0]": {"HSE06": -49, "DD-r²SCAN": -51, "r²SCAN": -54}}}}, {"charge": 0, "net_spin_μB": 0, "structure_in_HSE06": {"point_group_within_0.1_Å": "m", "in_words": "One Ge has 1 H at 1.67 Å and 4 N at 1.91 to 2.01 Å, and lies 0.22 Å from a site of Ga, which in the perfect crystal has 4 neighbours at a mean 1.95 Å. One H lies between the sites, with 1 Ge at 1.67 Å and 2 Ga at 1.93 to 1.94 Å.", "nearest_atoms_Å": ["Ge 0.00 0.78 -0.31", "H 0.00 -0.78 0.31", "N -1.63 0.12 -1.07", "N 1.63 0.12 -1.07", "N 0.00 1.05 1.60", "Ga -1.54 -1.75 -0.35", "Ga 1.54 -1.75 -0.35", "N 0.00 2.68 -0.96"]}, "Bader_charges_and_volumes_in_HSE06": "Ge +2.08 e and 8.3 Å³; H -0.56 e and 4.7 Å³", "elastic_dipole_eV": {"HSE06": [2.3, 0.0, 4.4, 1.1, 0.0, 0.0], "DD-r²SCAN": [2.4, 0.0, 4.7, 1.1, 0.0, 0.0], "r²SCAN": [2.6, 0.3, 4.8, 1.1, 0.0, 0.0]}, "relaxation_volume_Å3": {"HSE06": 1.8, "DD-r²SCAN": 1.8, "r²SCAN": 2.1}, "slopes_of_the_formation_energy": {"meV_per_%_of_biaxial_strain": {"(0 0 1)": {"HSE06": -2, "DD-r²SCAN": -1, "r²SCAN": -7}}, "meV_per_%_of_strain_under_uniaxial_stress": {"[1 0 0]": {"HSE06": -16, "DD-r²SCAN": -16, "r²SCAN": -18}, "[1 1 0], [0 1 0]": {"HSE06": 7, "DD-r²SCAN": 8, "r²SCAN": 6}}}}], "levels": [{"transition": "(+2/0)", "above_the_valence_band_eV": {"HSE06": 2.27, "DD-r²SCAN": 2.45, "r²SCAN": 1.65}, "growth_of_its_distance_from_the_valence_band_meV_per_GPa": {"HSE06": -15, "DD-r²SCAN": -15, "r²SCAN": -16}, "growth_of_its_distance_from_the_conduction_band_meV_per_GPa": {"HSE06": 54, "DD-r²SCAN": 52, "r²SCAN": 52}}], "agreement_of_the_methods": "Each of the defect's volumes and slopes has 3 methods. Of the 9 that aren't close to zero, they agree on every sign, and their range is a median 9% of the largest size. They agree on the order of the charges' volumes.", "series_in_HSE06": {"hydrostatic_pressure": {"volume_change_%": [-1.5, 0.0, 1.5], "pressure_GPa": [3.09, 0.0, -2.88], "band_gap_eV": [3.341, 3.225, 3.11], "charge_+2": {"change_in_formation_energy_meV": [125, 0, -122], "the_same_at_the_conduction_band_meV": [357, 0, -352], "mean_distance_from_Ge_to_its_4_nearest_N_Å": [1.861, 1.868, 1.876], "mean_distance_from_H_to_its_1_nearest_N_Å": [1.005, 1.007, 1.008]}, "charge_0": {"change_in_formation_energy_meV": [34, 0, -33], "mean_distance_from_Ge_to_its_1_nearest_H_Å": [1.665, 1.668, 1.67], "mean_distance_from_H_to_its_1_nearest_Ge_Å": [1.665, 1.668, 1.67]}, "(+2/0)_above_the_valence_band_eV": [2.222, 2.311]}, "biaxial_strain_on_(0 0 1)": {"strain_%": [-2.0, -1.0, 0.0, 1.0, 2.0], "stress_GPa": [-9.77, -4.71, 0.0, 4.37, 8.4], "volume_change_per_unit_strain": 1.52, "band_gap_eV": [3.321, 3.282, 3.225, 3.094, 2.944], "rise_of_the_valence_top_beyond_its_mean_slope_meV": [15, 4, 0, 62, 137], "charge_+2": {"change_in_formation_energy_meV": [320, 153, 0, -22, -19], "the_same_at_the_conduction_band_meV": [512, 267, 0, -284, -581], "mean_distance_from_Ge_to_its_4_nearest_N_Å": [1.852, 1.86, 1.868, 1.876, 1.885], "mean_distance_from_H_to_its_1_nearest_N_Å": [1.005, 1.006, 1.007, 1.007, 1.008]}, "charge_0": {"change_in_formation_energy_meV": [0, 1, 0, -3, -8], "mean_distance_from_Ge_to_its_1_nearest_H_Å": [1.657, 1.662, 1.668, 1.67, 1.672], "mean_distance_from_H_to_its_1_nearest_Ge_Å": [1.657, 1.662, 1.668, 1.67, 1.672]}}, "uniaxial_stress_along_[1 0 0]_unless_another_is_named": {"strain_%": [-1.0, 0.0, 1.0], "stress_GPa": [-3.15, 0.0, 3.02], "volume_change_per_unit_strain": 0.52, "band_gap_eV": [3.206, 3.225, 3.166], "rise_of_the_valence_top_beyond_its_mean_slope_meV": [39, 0, 36], "charge_+2": {"direction": ["[1 0 0]", null, "[1 1 0]"], "change_in_formation_energy_meV": [126, 0, 20], "the_same_at_the_conduction_band_meV": [88, 0, -98], "mean_distance_from_Ge_to_its_4_nearest_N_Å": [1.865, 1.868, 1.871], "mean_distance_from_H_to_its_1_nearest_N_Å": [1.006, 1.007, 1.007]}, "charge_0": {"direction": ["[1 1 0]", null, "[1 0 0]"], "change_in_formation_energy_meV": [-7, 0, -16], "mean_distance_from_Ge_to_its_1_nearest_H_Å": [1.661, 1.668, 1.658], "mean_distance_from_H_to_its_1_nearest_Ge_Å": [1.661, 1.668, 1.658]}}}, "run_times": ["HSE06 relaxation and search for lower states of the perfect supercell, in the DFT code (156 atoms): 30 s on one H200.", "HSE06 relaxation and search for lower states, in the DFT code, 2 runs (157 atoms): 35 to 36 s each on one H100.", "HSE06 relaxations and searches for lower states under strain of the perfect supercell, in the DFT code, 3 runs (156 atoms): 46 to 88 s each on one H200.", "HSE06 relaxations and searches for lower states under strain of the perfect supercell, in the DFT code (156 atoms): 52 s on one H100.", "HSE06 relaxations and searches for lower states under strain, in the DFT code, 2 runs (157 atoms): 179 to 181 s each on one H100.", "DD-r²SCAN relaxation and search for lower states of the perfect supercell, in the DFT code (156 atoms): 40 s on one H200.", "DD-r²SCAN relaxation and search for lower states, in the DFT code, 2 runs (157 atoms): 38 to 43 s each on one H100.", "r²SCAN relaxation and search for lower states of the perfect supercell, in the DFT code (156 atoms): 181 s on 8 vCPUs (AMD EPYC).", "r²SCAN relaxation and search for lower states, in the DFT code, 2 runs (157 atoms): 176 to 309 s each on 8 vCPUs (Intel Xeon)."]}